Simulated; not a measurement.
{"formula": "CaCuGa", "space_group": "Imm2", "property": "Bader charges", "method": {"name": "r²SCAN, with Bader's analysis of the density", "program": "our DFT code", "known_error": "In our tests on over 100 crystals, our DFT code's and VASP's mean charges of an element differed by 0.01 e in the median, and by about 0.3 e at most, in perchlorates, where our DFT code's match a calculation with all the electrons."}, "notes": ["A Bader charge is not an oxidation state: in a salt it's usually smaller, and in an alloy it also counts how the atoms share the space.", "Our own script averages the atoms' charges, and gives any maximum of the density on a bond between two like atoms of a non-metal or metalloid to those atoms.", "Electrons between the atoms, as in an electride, count as an atom's unless the density has a maximum there."], "values": {"mean_charges_e": {"Ca": 1.35, "Cu": -0.68, "Ga": -0.68}, "mean_basin_volumes_Å3": {"Ca": 14.0, "Cu": 20.8, "Ga": 23.5}}, "structure": {"cell": {"a": 4.42, "b": 7.198, "c": 7.335}, "sites": [["Ca", "2a", 0, 0, 0], ["Ca", "2b", 0, 0.5, 0.1065], ["Cu", "4d", 0, 0.1898, 0.3883], ["Ga", "4d", 0, 0.3144, 0.7171]], "relaxed_in": "r²SCAN", "starting_structure": "a guess, made by putting other elements into another crystal's structure, and relaxing or resizing it with learned potentials"}, "ground_state": {"method": "r²SCAN", "program": "our DFT code", "energy_above_hull_meV_per_atom": 0, "magnetic_order": "none"}, "run_times": {"this_property": ["Our DFT code, r²SCAN single point with Bader charges (6 atoms, 768 k-points): 26 s on 4 vCPUs (AMD EPYC)."]}}